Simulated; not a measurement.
{"series": "Adsorption of the compounds MI4 on hydroxylated anatase TiO₂(001), with 4.7 terminal OH per nm²", "what_changes": "the central atom M", "about": "These values are gathered from the members' own records, and the series may have further members that aren't given here. A pair of members is compared in the methods that have both. The methods disagree on it if two put it in opposite orders, each by more than any stated margin, and it's otherwise too close to tell if one is within that margin. Signs are counted likewise. A percentage is null where the mean size is within the margin. Agreement between methods doesn't show that they're right.", "quantities": [{"quantity": "adsorption energy, in eV", "methods_and_checks": ["Plane-wave PAW DFT, with one adsorbate in a periodic slab's cell. A learned potential proposed the poses, r²SCAN+rVV10 relaxed the best, and the other functionals took its lowest structure, which they relaxed again on metals and left as it was elsewhere, so another form may be lower in them. Each value is for the lowest structure found in which the adsorbate stays whole, counted from the clean slab and the free adsorbate, and is negative for binding. A member that reacted in every start, or in effect in its lowest structure, is missing. Reactions weren't searched for and no barrier was calculated, so a member with no remark on a lower product may be only metastable too. Members can also differ in their cell, as each one's coverage shows, and unlike surfaces in their slab's thickness and in how fully they're ended."], "members": [{"member": "SiI4", "note": "0.8 per nm²; hydrogen-bonded; its class is unchecked against measurements", "r²SCAN+rVV10": -0.68, "rev-vdW-DF2": -0.58, "RPBE-D3": -0.74, "HSE06-D3": -1.05, "ωB97M-V": -0.74}, {"member": "TiI4", "note": "0.8 per nm²; Ti bonded to the surface's O at 1.77 Å, hydrogen-bonded, with 1 O–H bond of the slab opened; its class is unchecked against measurements", "r²SCAN+rVV10": -1.03, "rev-vdW-DF2": -0.73, "RPBE-D3": -0.9, "HSE06-D3": -1.59, "ωB97M-V": -1.3}, {"member": "HfI4", "note": "0.8 per nm²; Hf bonded to the surface's O at 2.06 Å; its class is unchecked against measurements", "r²SCAN+rVV10": -1.6, "rev-vdW-DF2": -1.04, "RPBE-D3": -0.78, "HSE06-D3": -1.88, "ωB97M-V": -1.82}], "agreement": {"margin": 0.05, "all methods": {"on_each_member's_sign": {"agree": 3, "disagree": 0}, "on_each_pair's_order": {"agree": 1, "disagree": 1, "too_close_to_tell": 1}}, "rev-vdW-DF2 against r²SCAN+rVV10": {"on_each_member's_sign": {"agree": 3, "disagree": 0}, "on_each_pair's_order": {"agree": 3, "disagree": 0}, "mean_difference": 0.32, "mean_absolute_difference_as_percent_of_the_mean_size": 29.0, "mean_absolute_difference_in_changes_between_members_as_percent_of_their_mean_size": 50.0}, "RPBE-D3 against r²SCAN+rVV10": {"on_each_member's_sign": {"agree": 3, "disagree": 0}, "on_each_pair's_order": {"agree": 1, "disagree": 1, "too_close_to_tell": 1}, "mean_difference": 0.297, "mean_absolute_difference_as_percent_of_the_mean_size": 30.5, "mean_absolute_difference_in_changes_between_members_as_percent_of_their_mean_size": 95.7}, "HSE06-D3 against r²SCAN+rVV10": {"on_each_member's_sign": {"agree": 3, "disagree": 0}, "on_each_pair's_order": {"agree": 3, "disagree": 0}, "mean_difference": -0.403, "mean_absolute_difference_as_percent_of_the_mean_size": 36.6, "mean_absolute_difference_in_changes_between_members_as_percent_of_their_mean_size": 30.4}, "ωB97M-V against r²SCAN+rVV10": {"on_each_member's_sign": {"agree": 3, "disagree": 0}, "on_each_pair's_order": {"agree": 3, "disagree": 0}, "mean_difference": -0.183, "mean_absolute_difference_as_percent_of_the_mean_size": 16.6, "mean_absolute_difference_in_changes_between_members_as_percent_of_their_mean_size": 22.8}}}]}